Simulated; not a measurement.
{"property": "how strain changes a point defect's energies", "host": "β-Ga2O3", "formula": "Ga2O3", "defect": "C on a site of O paired with Ti on a site of Ga", "symbol": "C_O–Ti_Ga", "method": "Plane-wave PAW DFT, in a supercell of 170 sites with one k-point away from Γ, Gaussian smearing of 0.01 eV and no symmetry, at 0 K and without vibrations, dispersion or spin–orbit coupling. Each charge starts from its own lowest site, structure and spin, which a search of many sites, rebonded shapes and random moves had found in r²SCAN and HSE06, without strain and with an older build. HSE06 relaxed the atoms to 0.005 eV/Å without strain, and to 0.01 at each strain of the series. DD-r²SCAN and r²SCAN each moved the atoms again, without strain. Each method has its own lattice and elastic constants, and its cutoff's middle is 510 eV in HSE06, 570 eV in DD-r²SCAN and 570 eV in r²SCAN. DD-r²SCAN is a dielectric-dependent global hybrid on r²SCAN, whose 26.5% of exact exchange is the inverse of r²SCAN's optical permittivity. G₀W₀ gives only the slope of the host's gap, on r²SCAN's orbitals and lattice and among 4×2×2 k-points, and warned that its gap or screening isn't converged. Each relaxed cell was searched for lower electronic states. A strained one starts from the unstrained structure and magnetic order, so another form may come lower under strain. Dipoles come from the stress less the perfect supercell's, averaged over the defect's own symmetry. Charged formation energies have Kumagai and Oba's correction, with r²SCAN's static permittivity and its slope in the strain. Their dipoles take the band edge's own slope, in place of the program's estimated offset.", "known_error": "Against measurements, and as a share of their mean size, HSE06 missed the volumes of 12 dopants in Si, Ge, GaAs and diamond by 20% on average, the pressure shifts of 16 levels in Si, Ge, GaAs and InP by 19%, and the traceless dipoles of 6 defects in Si and diamond by 26%, with every clear sign right. Most of those levels' shifts are largely the band's own. No other host was checked, and so no oxide or nitride.", "definitions": "Strain and stress are positive in tension. The conventional cell's a lies along x and its b in the plane of x and y, and tensors are listed as xx, yy, zz, yz, xz and xy. The elastic dipole is minus the formation energy's slope in the strain, with the atoms' chemical potentials fixed. The relaxation volume is that energy's slope in the pressure, where 1 Å³ is 6.24 meV/GPa. It's the crystal's change of volume at a fixed number of sites. An atom's listed neighbours are only its nearest, and may leave out bonds that are over about a tenth longer. A charged defect's values depend on where its electrons go, and have the Fermi level tied to the valence band's top unless they name the conduction band. Where a strain splits either edge, dipoles and slopes take its mean, while the series takes the highest valence state and the lowest conduction one. Under biaxial strain the crystal is a film on the named plane with a free face, and under uniaxial stress a bar along the named direction with free sides, both by linear elasticity. The values hold only for the printed form and its copies under the host's symmetry. Any form on an unlike site or along an unlike bond wasn't strained, though it can lie close in energy and have slopes of the other sign.", "notes": ["At the charge +3: In the search this pair lay above its separated parts at every Fermi level, so it isn't bound, and would last only while they can't move.", "By the search it can also take the charge +5 and +6, at which it wasn't strained."], "host_crystal": {"space_group": "C2/m", "a_b_c_Å": {"HSE06": [12.279, 3.042, 5.808], "DD-r²SCAN": [12.163, 3.017, 5.77], "r²SCAN": [12.256, 3.04, 5.809]}, "β_in_HSE06_degrees": 103.8, "volume_per_atom_Å3": {"HSE06": 10.53, "DD-r²SCAN": 10.28, "r²SCAN": 10.51}, "bulk_modulus_GPa": {"HSE06": 181, "DD-r²SCAN": 197, "r²SCAN": 181}, "elastic_constants_in_HSE06_GPa": {"C11": 246, "C12": 127, "C13": 135, "C15": -19, "C22": 357, "C23": 81, "C25": 14, "C33": 358, "C35": 8, "C44": 52, "C46": 18, "C55": 76, "C66": 99}, "band_gap_eV": {"HSE06": 4.19, "DD-r²SCAN": 5.74, "r²SCAN": 3.02}, "gap_under_pressure_meV_per_GPa": {"HSE06": 46.3, "DD-r²SCAN": 44.7, "r²SCAN": 45.0, "G₀W₀": 53.8}, "dipole_to_add_per_unit_charge_for_the_conduction_band_in_HSE06_eV": [8.4, 7.8, 9.0, 0.0, -0.6, 0.0]}, "states": [{"charge": 3, "net_spin_μB": 0, "structure_in_HSE06": {"point_group_within_0.1_Å": "1", "in_words": "One C lies between the sites, with 2 O at 1.40 to 1.44 Å, 1 Ga at 2.02 Å and 1 Ti at 2.06 Å. One Ti has 5 O at 1.91 to 2.03 Å and 1 C at 2.06 Å, and lies 0.16 Å from a site of Ga, which in the perfect crystal has 6 neighbours at a mean 2.00 Å. A site of O, which in the perfect crystal has 3 neighbours at a mean 1.91 Å, is empty, with 1 Ga at 1.93 Å, 1 Ti at 2.03 Å and 1 Ga at 2.24 Å from its middle. The host's other largest moves are O by 0.72 Å, O by 0.62 Å and Ga by 0.30 Å.", "nearest_atoms_Å": ["C 0.53 -0.29 -0.76", "Ti -0.44 -0.61 1.04", "O 1.89 -0.32 -1.07", "O 0.04 -1.64 -0.61", "O -2.26 -0.59 0.47", "Ga -0.50 0.75 -2.15", "O -0.62 0.93 2.21", "O -0.58 -2.19 2.23", "O 1.49 -0.64 1.69", "Ga -0.46 2.63 1.09"]}, "Bader_charges_and_volumes_in_HSE06": "C +0.31 e and 9.2 Å³; Ti +2.24 e and 7.5 Å³; the perfect host's Ga +2.01 e and 7.7 Å³; the perfect host's O -1.34 e and 12.4 Å³", "elastic_dipole_eV": {"HSE06": [2.2, 13.0, 17.3, 1.7, 5.4, 1.5], "DD-r²SCAN": [2.8, 13.8, 17.8, 1.8, 6.3, 1.6], "r²SCAN": [1.7, 12.0, 16.8, 1.7, 5.2, 1.6]}, "relaxation_volume_Å3": {"HSE06": 8.4, "DD-r²SCAN": 8.3, "r²SCAN": 7.9}, "relaxation_volume_with_the_Fermi_level_at_the_conduction_band_Å3": {"HSE06": 30.7, "DD-r²SCAN": 29.7, "r²SCAN": 29.5}, "slopes_of_the_formation_energy": {"meV_per_%_of_biaxial_strain": {"(0 0 1)": {"HSE06": -53, "DD-r²SCAN": -64, "r²SCAN": -39}}, "meV_per_%_of_strain_under_uniaxial_stress": {"[1 0 0]": {"HSE06": 54, "DD-r²SCAN": 49, "r²SCAN": 54}}}}, {"charge": 1, "net_spin_μB": 0, "structure_in_HSE06": {"point_group_within_0.1_Å": "m", "in_words": "One C has 1 O at 1.53 Å, 2 Ga at 1.97 Å and 1 Ti at 2.04 Å, and lies 0.67 Å from a site of O, which in the perfect crystal has 3 neighbours at a mean 1.87 Å. One Ti has 5 O at 1.89 to 2.14 Å and 1 C at 2.04 Å, and lies on a site of Ga, which in the perfect crystal has 6 neighbours at a mean 2.00 Å. The host's other largest moves are O by 0.61 Å.", "nearest_atoms_Å": ["C -1.00 0.00 0.19", "Ti 1.00 0.00 -0.20", "O -1.36 0.00 1.68", "O 1.22 1.49 -1.33", "O 1.23 -1.50 -1.33", "Ga -1.92 1.51 -0.68", "Ga -1.92 -1.51 -0.68", "O 2.87 -0.01 0.53", "O 0.88 -1.56 1.26", "O 0.88 1.55 1.27"]}, "Bader_charges_and_volumes_in_HSE06": "C -0.78 e and 11.2 Å³; Ti +2.29 e and 7.2 Å³", "elastic_dipole_eV": {"HSE06": [11.3, 8.8, -4.2, 0.0, 0.7, 0.0], "DD-r²SCAN": [12.6, 9.9, -4.0, 0.0, 1.1, 0.0], "r²SCAN": [11.3, 9.1, -3.9, 0.0, 0.7, 0.0]}, "relaxation_volume_Å3": {"HSE06": 5.6, "DD-r²SCAN": 6.0, "r²SCAN": 5.9}, "relaxation_volume_with_the_Fermi_level_at_the_conduction_band_Å3": {"HSE06": 13.0, "DD-r²SCAN": 13.2, "r²SCAN": 13.1}, "slopes_of_the_formation_energy": {"meV_per_%_of_biaxial_strain": {"(0 0 1)": {"HSE06": -228, "DD-r²SCAN": -252, "r²SCAN": -230}}, "meV_per_%_of_strain_under_uniaxial_stress": {"[1 0 0]": {"HSE06": -103, "DD-r²SCAN": -114, "r²SCAN": -101}}}}, {"charge": -1, "net_spin_μB": 0, "structure_in_HSE06": {"point_group_within_0.1_Å": "1", "in_words": "One C has 3 Ga at 1.89 to 2.01 Å and 1 Ti at 1.92 Å, and lies on a site of O, which in the perfect crystal has 4 neighbours at a mean 2.01 Å. One Ti has 5 O at 1.89 to 2.22 Å and 1 C at 1.92 Å, and lies 0.18 Å from a site of Ga, which in the perfect crystal has 6 neighbours at a mean 2.00 Å.", "nearest_atoms_Å": ["C 0.10 0.66 -0.68", "Ti -0.09 -0.66 0.69", "Ga 1.47 0.69 -1.98", "O -0.47 0.65 1.99", "Ga -1.68 0.72 -1.50", "Ga -0.03 2.19 0.60", "O 1.86 -0.83 1.08", "O -1.99 -1.00 0.11", "O -0.36 -2.40 1.89", "O 0.12 -2.39 -0.70"]}, "Bader_charges_and_volumes_in_HSE06": "C -1.64 e and 13.6 Å³; Ti +2.26 e and 7.2 Å³", "elastic_dipole_eV": {"HSE06": [11.0, 10.4, 10.7, -1.4, -0.8, 0.0], "DD-r²SCAN": [12.1, 11.4, 11.6, -1.3, -0.9, 0.1], "r²SCAN": [11.5, 10.5, 10.7, -1.3, -0.7, 0.1]}, "relaxation_volume_Å3": {"HSE06": 9.5, "DD-r²SCAN": 9.5, "r²SCAN": 9.7}, "relaxation_volume_with_the_Fermi_level_at_the_conduction_band_Å3": {"HSE06": 2.1, "DD-r²SCAN": 2.4, "r²SCAN": 2.5}, "slopes_of_the_formation_energy": {"meV_per_%_of_biaxial_strain": {"(0 0 1)": {"HSE06": -148, "DD-r²SCAN": -161, "r²SCAN": -151}}, "meV_per_%_of_strain_under_uniaxial_stress": {"[1 0 0]": {"HSE06": -42, "DD-r²SCAN": -47, "r²SCAN": -47}}}}], "levels": [{"transition": "(+3/+1)", "notes": ["These charges' lowest forms are different centres, on unlike sites, along unlike axes or with their parts exchanged. So this level and its shifts hold only if the defect can move from one to the other."], "above_the_valence_band_eV": {"HSE06": 1.99, "DD-r²SCAN": 2.6, "r²SCAN": 1.02}, "growth_of_its_distance_from_the_valence_band_meV_per_GPa": {"HSE06": -9, "DD-r²SCAN": -7, "r²SCAN": -6}, "growth_of_its_distance_from_the_conduction_band_meV_per_GPa": {"HSE06": 55, "DD-r²SCAN": 52, "r²SCAN": 51}}, {"transition": "(+1/-1)", "notes": ["These charges' lowest forms are different centres, on unlike sites, along unlike axes or with their parts exchanged. So this level and its shifts hold only if the defect can move from one to the other."], "above_the_valence_band_eV": {"HSE06": 3.24, "DD-r²SCAN": 3.94, "r²SCAN": 2.32}, "growth_of_its_distance_from_the_valence_band_meV_per_GPa": {"HSE06": 12, "DD-r²SCAN": 11, "r²SCAN": 12}, "growth_of_its_distance_from_the_conduction_band_meV_per_GPa": {"HSE06": 34, "DD-r²SCAN": 34, "r²SCAN": 33}}], "agreement_of_the_methods": "Each of the defect's volumes and slopes has 3 methods. Of the 16 that aren't close to zero, they agree on every sign, and their range is a median 9% of the largest size. They agree on the order of the charges' volumes.", "series_in_HSE06": {"hydrostatic_pressure": {"volume_change_%": [-1.5, 0.0, 1.5], "pressure_GPa": [2.8, 0.0, -2.63], "band_gap_eV": [4.316, 4.19, 4.065], "charge_+3": {"change_in_formation_energy_meV": [146, 0, -153], "the_same_at_the_conduction_band_meV": [524, 0, -529], "mean_distance_from_C_to_its_2_nearest_O_Å": [1.421, 1.421, 1.42], "mean_distance_from_Ti_to_its_5_nearest_O_Å": [1.969, 1.977, 1.986]}, "charge_+1": {"change_in_formation_energy_meV": [96, 0, -94], "the_same_at_the_conduction_band_meV": [222, 0, -219], "mean_distance_from_C_to_its_1_nearest_O_Å": [1.527, 1.529, 1.531], "mean_distance_from_Ti_to_its_3_nearest_O_Å": [1.923, 1.926, 1.929]}, "charge_-1": {"change_in_formation_energy_meV": [163, 0, -162], "mean_distance_from_C_to_its_3_nearest_Ga_Å": [1.941, 1.949, 1.957], "mean_distance_from_Ti_to_its_3_nearest_O_Å": [1.964, 1.968, 1.971]}, "(+3/+1)_between_different_centres_above_the_valence_band_eV": [1.964, 1.989, 2.019], "(+1/-1)_between_different_centres_above_the_valence_band_eV": [3.269, 3.236, 3.202]}, "biaxial_strain_on_(0 0 1)": {"strain_%": [-2.0, -1.0, 0.0, 1.0, 2.0], "stress_GPa": [-7.17, -3.62, 0.0, 3.62, 7.17], "volume_change_per_unit_strain": 1.39, "band_gap_eV": [4.386, 4.293, 4.19, 4.038, 3.861], "rise_of_the_valence_top_beyond_its_mean_slope_meV": [-2, -1, 0, 41, 98], "charge_+3": {"change_in_formation_energy_meV": [94, 50, 0, 63, 164], "the_same_at_the_conduction_band_meV": [681, 358, 0, -393, -824], "mean_distance_from_C_to_its_2_nearest_O_Å": [1.422, 1.422, 1.421, 1.421, 1.42], "mean_distance_from_Ti_to_its_5_nearest_O_Å": [1.965, 1.971, 1.977, 1.984, 1.991]}, "charge_+1": {"change_in_formation_energy_meV": [478, 232, 0, -184, -347], "the_same_at_the_conduction_band_meV": [673, 335, 0, -336, -676], "mean_distance_from_C_to_its_1_nearest_O_Å": [1.526, 1.528, 1.529, 1.53, 1.53], "mean_distance_from_Ti_to_its_3_nearest_O_Å": [1.922, 1.924, 1.926, 1.929, 1.931]}, "charge_-1": {"change_in_formation_energy_meV": [299, 150, 0, -191, -399], "mean_distance_from_C_to_its_3_nearest_Ga_Å": [1.94, 1.944, 1.949, 1.954, 1.959], "mean_distance_from_Ti_to_its_3_nearest_O_Å": [1.966, 1.967, 1.968, 1.97, 1.971]}, "(+3/+1)_between_different_centres_above_the_valence_band_eV": [2.181, 2.08, 1.989, 1.866, 1.734], "(+1/-1)_between_different_centres_above_the_valence_band_eV": [3.147, 3.195, 3.236, 3.233, 3.21]}, "uniaxial_stress_along_[1 0 0]": {"strain_%": [-1.0, 0.0, 1.0], "stress_GPa": [-1.6, 0.0, 1.59], "volume_change_per_unit_strain": 0.39, "band_gap_eV": [4.221, 4.19, 4.157], "charge_+3": {"change_in_formation_energy_meV": [-56, 0, 62], "the_same_at_the_conduction_band_meV": [37, 0, -38], "mean_distance_from_C_to_its_2_nearest_O_Å": [1.421, 1.421, 1.421], "mean_distance_from_Ti_to_its_5_nearest_O_Å": [1.975, 1.977, 1.98]}, "charge_+1": {"change_in_formation_energy_meV": [105, 0, -98], "the_same_at_the_conduction_band_meV": [136, 0, -131], "mean_distance_from_C_to_its_1_nearest_O_Å": [1.529, 1.529, 1.529], "mean_distance_from_Ti_to_its_3_nearest_O_Å": [1.924, 1.926, 1.928]}, "charge_-1": {"change_in_formation_energy_meV": [44, 0, -44], "mean_distance_from_C_to_its_3_nearest_Ga_Å": [1.946, 1.949, 1.952], "mean_distance_from_Ti_to_its_3_nearest_O_Å": [1.962, 1.968, 1.974]}, "(+3/+1)_between_different_centres_above_the_valence_band_eV": [2.069, 1.989, 1.909], "(+1/-1)_between_different_centres_above_the_valence_band_eV": [3.205, 3.236, 3.263]}}, "run_times": ["HSE06 relaxation and search for lower states of the perfect supercell, in the DFT code (170 atoms): 29 s on one H200.", "HSE06 relaxation and search for lower states, in the DFT code, 3 runs (170 atoms): 34 to 45 s each on one H100.", "HSE06 relaxations and searches for lower states under strain of the perfect supercell, in the DFT code, 2 runs (170 atoms): 53 to 57 s each on one H200.", "HSE06 relaxations and searches for lower states under strain of the perfect supercell, in the DFT code (170 atoms): 91 s on one H100.", "HSE06 relaxations and searches for lower states under strain, in the DFT code, 3 runs (170 atoms): 210 to 244 s each on one H100.", "DD-r²SCAN relaxation and search for lower states of the perfect supercell, in the DFT code (170 atoms): 42 s on one H200.", "DD-r²SCAN relaxation and search for lower states, in the DFT code, 3 runs (170 atoms): 49 to 55 s each on one H100.", "r²SCAN relaxation and search for lower states of the perfect supercell, in the DFT code (170 atoms): 139 s on 8 vCPUs (AMD EPYC).", "r²SCAN relaxation and search for lower states, in the DFT code, 3 runs (170 atoms): 266 to 877 s each on 8 vCPUs (AMD EPYC 9755, Intel Xeon)."]}